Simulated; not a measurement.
{"formula": "RaGa(BO3)F2", "space_group": "P6_3/m", "property": "Bader charges", "method": {"name": "r²SCAN, with Bader's analysis of the density", "program": "our DFT code", "known_error": "In our tests on over 100 crystals, our DFT code's and VASP's mean charges of an element differed by 0.01 e in the median, and by about 0.3 e at most, in perchlorates, where our DFT code's match a calculation with all the electrons."}, "notes": ["A Bader charge is not an oxidation state: in a salt it's usually smaller, and in an alloy it also counts how the atoms share the space.", "Our own script averages the atoms' charges, and gives any maximum of the density on a bond between two like atoms of a non-metal or metalloid to those atoms.", "The values leave out spin–orbit coupling.", "The remaining notes are on the crystal's structure and ground state.", "Nearly all the compounds of Ra from which the hull is built are copies of like elements' compounds, so a missing competing phase is likelier than usual.", "The gap in r²SCAN is typically 20 to 30% too narrow, by our tests."], "structure": {"cell": {"a": 4.947, "c": 9.881}, "sites": [["Ra", "2b", 0, 0, 0], ["Ga", "2c", "1/3", "2/3", 0.25], ["B", "2d", "2/3", "1/3", 0.25], ["O", "6h", 0.3815, 0.0637, 0.25], ["F", "4f", "1/3", "2/3", 0.0513]], "relaxed_in": "r²SCAN", "starting_structure": "a guess, made by putting other elements into another crystal's structure, with its cell estimated from like compounds, by learned potentials and a fit to DFT's volumes"}, "values": {"mean_charges_e": {"Ra": 1.76, "Ga": 2.04, "B": 2.42, "O": -1.52, "F": -0.83}, "mean_basin_volumes_Å3": {"Ra": 26.0, "Ga": 7.6, "B": 1.5, "O": 14.1, "F": 13.7}}, "ground_state": {"method": "r²SCAN", "program": "our DFT code", "energy_above_hull_meV_per_atom": 0, "magnetic_order": "none"}, "run_times": {"this_property": ["Our DFT code, r²SCAN single point with Bader charges (16 atoms, 256 k-points): 41 s on 4 vCPUs (Intel Xeon)."]}}